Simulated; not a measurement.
{"series": "Mn clusters on bare TiC(100)", "what_changes": "the number of atoms", "about": "These values are gathered from the members' own records, and the series may have further members that aren't given here. A pair of members is compared in the methods that have both. The methods disagree on it if two put it in opposite orders, each by more than any stated margin, and it's otherwise too close to tell if one is within that margin. Signs are counted likewise. A percentage is null where the mean size is within the margin. Agreement between methods doesn't show that they're right.", "quantities": [{"quantity": "binding of the last atom, against a lone adatom, in eV", "methods_and_checks": ["Slab DFT in our DFT code, on the lowest flat and heaped clusters that a search with learned potentials and DFT found. Each semilocal method relaxed those, and any hybrid's or VASP's values are single points. A positive binding is a gain. One that breaks or much stretches a bond of the slab counts as reacted, and is used only where no other was found, or where most clusters react. A cluster is heaped if an atom sits on top of others, or stands over 1.2 Å above one and clearly further from the slab, so an upright one counts. Any other is called flat, and can be tilted, puckered or even three-dimensional. Either may be a saddle. This method missed our own marks against measurements. In r²SCAN+rVV10, dimers' binding on metals had a median error of 47% (0.09 eV; always guessing the measured median gives 34%), too strong in 6 of 14, with the right sign in 10 of 11 changes over 0.1 eV. Lone atoms' binding, nearly all on metals, had a median error of 26% (0.53 eV; always guessing the measured median gives 15%), too strong in 21 of 26, with the right sign in 48 of 62 changes over 0.1 eV. Whether the flat cluster of six is the lower gave the observed wetting in 50 of 59 pairs, and wrongly said 'wets' in 9 and 'does not wet' in 0, while guessing that metals alone are wetted gets 50. No nitride, silica or passivated face was among these. The search can miss a form's lowest cluster, and the slab, its mesh or a sheet's cell can be too small. A search of twice the effort from another seed, on 25 random pairs whose surface mostly stays intact, ended over 0.1 eV lower for 8 of 129 structures and as much higher for 1 (by at most 1.2 eV, or 11% of that one's binding against free atoms). It found 6 forms that the first hadn't, and missed 3. With a denser mesh (and a metal one layer thicker) or a wider sheet, the binding per atom of 12 clusters of four against free atoms moved by at most 0.09 eV (2%). Heaped less flat moved by at most 0.11 eV (10% of its mean size), but for one case whose new search missed the lowest heap, by 2.0 eV."], "members": [{"member": "2 atoms", "r²SCAN+rVV10": 1.0, "RPBE": 0.94, "PBEsol": 0.93}, {"member": "3 atoms", "r²SCAN+rVV10": 1.0, "RPBE": 1.04, "PBEsol": 1.24}, {"member": "4 atoms", "r²SCAN+rVV10": 1.19, "RPBE": 1.48, "PBEsol": 2.07}, {"member": "5 atoms", "r²SCAN+rVV10": 1.34, "RPBE": 1.2, "PBEsol": 1.0}, {"member": "6 atoms", "r²SCAN+rVV10": 1.05, "RPBE": 1.06, "PBEsol": 1.33}], "agreement": {"margin": 0.05, "all methods": {"on_each_member's_sign": {"agree": 5, "disagree": 0}, "on_each_pair's_order": {"agree": 4, "disagree": 3, "too_close_to_tell": 3}}, "RPBE against r²SCAN+rVV10": {"on_each_member's_sign": {"agree": 5, "disagree": 0}, "on_each_pair's_order": {"agree": 6, "disagree": 1, "too_close_to_tell": 3}, "mean_difference": 0.028, "mean_absolute_difference_as_percent_of_the_mean_size": 9.7, "mean_absolute_difference_in_changes_between_members_as_percent_of_their_mean_size": 110.3}, "PBEsol against r²SCAN+rVV10": {"on_each_member's_sign": {"agree": 5, "disagree": 0}, "on_each_pair's_order": {"agree": 4, "disagree": 3, "too_close_to_tell": 3}, "mean_difference": 0.198, "mean_absolute_difference_as_percent_of_the_mean_size": 32.4, "mean_absolute_difference_in_changes_between_members_as_percent_of_their_mean_size": 320.7}}}, {"quantity": "heaped less flat, for the whole cluster (positive if flat is lower), in eV", "methods_and_checks": ["Slab DFT in our DFT code, on the lowest flat and heaped clusters that a search with learned potentials and DFT found. Each semilocal method relaxed those, and any hybrid's or VASP's values are single points. A positive binding is a gain. One that breaks or much stretches a bond of the slab counts as reacted, and is used only where no other was found, or where most clusters react. A cluster is heaped if an atom sits on top of others, or stands over 1.2 Å above one and clearly further from the slab, so an upright one counts. Any other is called flat, and can be tilted, puckered or even three-dimensional. Either may be a saddle. This method missed our own marks against measurements. In r²SCAN+rVV10, dimers' binding on metals had a median error of 47% (0.09 eV; always guessing the measured median gives 34%), too strong in 6 of 14, with the right sign in 10 of 11 changes over 0.1 eV. Lone atoms' binding, nearly all on metals, had a median error of 26% (0.53 eV; always guessing the measured median gives 15%), too strong in 21 of 26, with the right sign in 48 of 62 changes over 0.1 eV. Whether the flat cluster of six is the lower gave the observed wetting in 50 of 59 pairs, and wrongly said 'wets' in 9 and 'does not wet' in 0, while guessing that metals alone are wetted gets 50. No nitride, silica or passivated face was among these. The search can miss a form's lowest cluster, and the slab, its mesh or a sheet's cell can be too small. A search of twice the effort from another seed, on 25 random pairs whose surface mostly stays intact, ended over 0.1 eV lower for 8 of 129 structures and as much higher for 1 (by at most 1.2 eV, or 11% of that one's binding against free atoms). It found 6 forms that the first hadn't, and missed 3. With a denser mesh (and a metal one layer thicker) or a wider sheet, the binding per atom of 12 clusters of four against free atoms moved by at most 0.09 eV (2%). Heaped less flat moved by at most 0.11 eV (10% of its mean size), but for one case whose new search missed the lowest heap, by 2.0 eV."], "members": [{"member": "3 atoms", "r²SCAN+rVV10": 1.01, "RPBE": 0.73, "PBEsol": 1.29}, {"member": "4 atoms", "r²SCAN+rVV10": 1.0, "RPBE": 0.98, "PBEsol": 1.75}, {"member": "5 atoms", "r²SCAN+rVV10": 0.24, "RPBE": -0.13, "PBEsol": -0.28}, {"member": "6 atoms", "r²SCAN+rVV10": 0.22, "RPBE": 0.17, "PBEsol": 0.43}], "agreement": {"margin": 0.05, "all methods": {"on_each_member's_sign": {"agree": 3, "disagree": 1}, "on_each_pair's_order": {"agree": 4, "disagree": 0, "too_close_to_tell": 2}}, "RPBE against r²SCAN+rVV10": {"on_each_member's_sign": {"agree": 3, "disagree": 1}, "on_each_pair's_order": {"agree": 4, "disagree": 0, "too_close_to_tell": 2}, "mean_difference": -0.18, "mean_absolute_difference_as_percent_of_the_mean_size": 29.1, "mean_absolute_difference_in_changes_between_members_as_percent_of_their_mean_size": 40.9}, "PBEsol against r²SCAN+rVV10": {"on_each_member's_sign": {"agree": 3, "disagree": 1}, "on_each_pair's_order": {"agree": 4, "disagree": 0, "too_close_to_tell": 2}, "mean_difference": 0.18, "mean_absolute_difference_as_percent_of_the_mean_size": 71.3, "mean_absolute_difference_in_changes_between_members_as_percent_of_their_mean_size": 124.0}}}]}